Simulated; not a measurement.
{"material": "F-43m CdTe(110) on Fd-3m Ge(110)", "family": "junctions of semiconductors and insulators", "design": {"substrate": "Ge", "film": "CdTe", "fit": 1}, "method": "One abrupt interface between two stoichiometric slabs in vacuum, at 0 K, with the film strained to the substrate. Indices are on the axes of each space group's standard setting. Each crystal was relaxed beforehand in r²SCAN+rVV10 in VASP. The learned potential PET-MAD ranked its faces and endings, and with D3 chose the arrangement, and but for magnetic metals and some other magnets set the film's thinning and inner displacements and each slab's far face, which DFT holds as they are. r²SCAN+rVV10 in our DFT code (PAW, 480 eV, dipole correction) relaxed up to 6 Å on each side of the interface, and the same atoms of each slab alone, for up to three pairs of endings. The values are those of the pair with the highest work of separation less the cost of its two cuts, which is the potential's less what the bare slabs gain in DFT. Band edges are those of the unstrained bulk crystals in HSE06, plus any spin–orbit shift from r²SCAN in VASP, lined up by the atoms' potentials in each slab's middle, and followed to the interface along any field there.", "check_against_measurements": {"summary": "The valence offsets were compared with published measurements on 103 pairs, whatever face was measured, and the conduction offsets on 40, many of them derived from measured gaps. They were 0.91 and 0.93 eV off (root mean square). Half of the valence offsets were within 0.38 eV, but 19 missed by over 1 eV, and the worst by 3.9 eV. Sorted afterwards, those with a face that is said to be made neutral by a partly filled plane, or with a warning of a field, did no better than predicting no change, and those with a gap of over 6 eV were about 1.2 eV off. The work and the dipole are unchecked. About a fifth of the library was added after this comparison: most of its magnets, ordered alloys and semimetals, every crystal of over 24 atoms, and those with Pr, Nd or a noble gas.", "properties": {"valence offset": {"bar": "missed, with a mean error in a change of 0.92 eV, against a bar of 0.35 and 1.76 for predicting no change", "least_change_taken_as_resolved": "0.95 eV"}, "conduction offset": {"bar": "missed, with a mean error in a change of 0.70 eV, against a bar of 0.35 and 1.42 for predicting no change", "least_change_taken_as_resolved": "0.95 eV"}}}, "known_limit": "Our DFT code often warns that a k-mesh, which is shifted off Γ, lacks the crystal's symmetry. For 107 bulk crystals with that warning, the HSE06 gaps were within 0.1 eV of VASP's. Its effect on the slabs is untested.", "warnings": ["Nothing tests how far the two crystals would react in time, or whether this interface could be grown. Other faces, endings or oxygen contents can give very different values."], "caution": "Some of these results are doubtful; see the notes after them.", "substrate": {"formula": "Ge", "space_group": "Fd-3m", "lattice_lengths_A": [5.658, 5.658, 5.658], "face": "(110)", "cells_in_the_ending": 1, "outer_planes_before_relaxing": "Ge₂, Ge₂ at 2.0 Å", "hse06_gap_eV": 0.67, "r2scan_rvv10_gap_without_spin_orbit_coupling_eV": 0.44, "spin_orbit_coupling_included": true, "bare_ionisation_energy_eV": 4.75, "bare_electron_affinity_eV": 4.08}, "film": {"formula": "CdTe", "space_group": "F-43m", "lattice_lengths_A": [6.527, 6.527, 6.527], "face": "(110)", "cells_in_the_ending": 1, "outer_planes_before_relaxing": "CdTe, CdTe at 2.3 Å", "on_the_relaxed_bare_face": "each element's outermost atom lies at a depth of 0.0 Å for Te and 0.8 Å for Cd", "note": "The lattice lengths are the unstrained crystal's, and the bare levels the strained film's.", "hse06_gap_eV": 1.29, "r2scan_rvv10_gap_without_spin_orbit_coupling_eV": 1.17, "spin_orbit_coupling_included": true, "bare_ionisation_energy_eV": 5.44, "bare_electron_affinity_eV": 4.15}, "fit": "3 cells of CdTe(110) on 4 of Ge(110), with [1-1-2] along [1-10], in 90.5 Å² and 156 atoms; the film is strained by +0.1% and +0.1% in the plane and +0.1% along its normal", "values": {"valence_offset_eV": -1.17, "conduction_offset_eV": -0.55, "work_of_separation_J_per_m2": 0.89, "shortest_distance_across_A": 2.53, "interface_dipole_eV": -0.48, "alignment": "staggered (type II), with the lower conduction edge in CdTe and the higher valence edge in Ge"}, "standard_errors": {"valence_offset_eV": 0.2, "conduction_offset_eV": 0.2, "interface_dipole_eV": 0.2}, "definitions": {"valence_offset_eV": "The film's valence edge less the substrate's.", "conduction_offset_eV": "The film's conduction edge less the substrate's.", "work_of_separation_J_per_m2": "The energy to part the interface into two relaxed slabs, with the film still strained.", "shortest_distance_across_A": "The shortest distance between an atom of the substrate and one of the film.", "interface_dipole_eV": "How far joining raises the film's levels against the substrate's, from where a common vacuum level puts them.", "standard_errors": "Rough allowances for tied endings, a field in a slab, charge in r²SCAN's bands or a semimetal's gap on the k-mesh. They aren't statistical, and leave out the method's own error."}, "search": ["the learned potential PET-MAD, with D3's dispersion, relaxed 32 placings, and has a work of separation of 0.93 J/m² for this one", "Ge ends, before relaxing and in one cell of its face, in Ge₂, Ge₂ at 2.0 Å", "CdTe ends, before relaxing and in one cell of its face, in CdTe, CdTe at 2.3 Å", "the far face of Ge, away from the interface, is capped with hydrogen, which the count of atoms includes"], "other_endings": [], "bonding": "shortest distance across 2.53 Å (Cd–Ge, the film's atom first); contacts within 1.17 times their covalent radii and 0.7 Å of both atoms' shortest: Cd–Ge 4.4 per nm² at 2.53–2.66 Å, Te–Ge 4.4 per nm² at 2.65–2.83 Å", "structure": {"cell_A": [[8.002, 0.0, 0.0], [0.0, 11.316, 0.0], [0.0, 0.0, 57.6]], "symbols": "Ge Ge Ge Ge Ge Ge Ge Ge Ge Ge Ge Ge Ge Ge Ge Ge Ge Ge Ge Ge Ge Ge H H Ge Ge Ge Ge Ge Ge Ge Ge Ge Ge Ge Ge Ge Ge Ge Ge Ge Ge Ge Ge Ge Ge H H Ge Ge Ge Ge Ge Ge Ge Ge Ge Ge Ge Ge Ge Ge Ge Ge Ge Ge Ge Ge Ge Ge H H Ge Ge Ge Ge Ge Ge Ge Ge Ge Ge Ge Ge Ge Ge Ge Ge Ge Ge Ge Ge Ge Ge H H Cd Te Cd Te Cd Te Cd Te Cd Te Cd Te Cd Te Cd Te Cd Te Cd Te Cd Te Cd Te Cd Te Cd Te Cd Te Cd Te Cd Te Cd Te Cd Te Cd Te Cd Te Cd Te Cd Te Cd Te Cd Te Cd Te Cd Te Cd Te Cd Te Cd Te", "substrate_atoms": 96, "positions_from_the_learned_potential_A": [[2.0, 4.23, 7.79], [0.0, 2.85, 7.79], [0.0, 1.42, 9.76], [2.0, 0.0, 9.76], [2.0, 4.25, 11.76], [0.0, 2.83, 11.76], [0.0, 1.41, 13.76], [2.0, 5.66, 13.76], [2.0, 4.24, 15.76], [0.0, 2.83, 15.76], [0.0, 1.41, 17.76], [2.0, 0.0, 17.76], [2.0, 4.24, 19.76], [0.0, 2.83, 19.76], [0.0, 1.41, 21.76], [2.0, 5.66, 21.76], [1.97, 4.17, 23.73], [7.98, 2.74, 23.84], [0.02, 1.39, 25.96], [2.02, 11.29, 25.87], [2.29, 4.39, 27.69], [0.11, 3.18, 27.74], [2.0, 5.14, 6.54], [0.01, 1.94, 6.55], [2.0, 9.89, 7.79], [0.0, 8.51, 7.79], [0.0, 7.08, 9.76], [2.0, 5.66, 9.76], [2.0, 9.9, 11.76], [0.0, 8.49, 11.76], [0.0, 7.07, 13.76], [2.0, 11.32, 13.76], [2.0, 9.9, 15.76], [0.0, 8.49, 15.76], [0.0, 7.07, 17.76], [2.0, 5.66, 17.76], [2.0, 9.9, 19.76], [0.0, 8.49, 19.76], [0.0, 7.07, 21.76], [2.0, 11.32, 21.76], [2.0, 9.96, 23.79], [0.02, 8.53, 23.75], [7.99, 7.12, 25.72], [1.99, 5.68, 25.63], [1.78, 9.77, 27.8], [7.89, 8.17, 27.95], [2.0, 10.79, 6.54], [0.01, 7.6, 6.55], [6.0, 4.23, 7.79], [4.0, 2.85, 7.79], [4.0, 1.42, 9.76], [6.0, 0.0, 9.76], [6.0, 4.25, 11.76], [4.0, 2.83, 11.76], [4.0, 1.41, 13.76], [6.0, 5.66, 13.76], [6.0, 4.24, 15.76], [4.0, 2.83, 15.76], [4.0, 1.41, 17.76], [6.0, 0.0, 17.76], [6.0, 4.24, 19.76], [4.0, 2.83, 19.76], [4.0, 1.41, 21.76], [6.0, 5.66, 21.76], [6.0, 4.18, 23.72], [3.99, 2.78, 23.8], [4.02, 1.45, 25.9], [5.97, 11.28, 25.95], [6.08, 4.58, 27.71], [4.23, 2.92, 27.88], [6.0, 5.14, 6.54], [4.01, 1.94, 6.55], [6.0, 9.89, 7.79], [4.0, 8.51, 7.79], [4.0, 7.08, 9.76], [6.0, 5.66, 9.76], [6.0, 9.9, 11.76], [4.0, 8.49, 11.76], [4.0, 7.07, 13.76], [6.0, 11.32, 13.76], [6.0, 9.9, 15.76], [4.0, 8.49, 15.76], [4.0, 7.07, 17.76], [6.0, 5.66, 17.76], [6.0, 9.9, 19.76], [4.0, 8.49, 19.76], [4.0, 7.07, 21.76], [6.0, 11.32, 21.76], [6.03, 9.97, 23.82], [4.01, 8.57, 23.71], [4.0, 7.01, 25.56], [6.03, 5.69, 25.59], [5.84, 9.53, 27.78], [3.7, 8.23, 27.63], [6.0, 10.79, 6.54], [4.01, 7.6, 6.55], [4.37, 5.43, 50.25], [4.1, 2.79, 51.06], [7.93, 5.74, 48.64], [2.6, 6.67, 48.51], [3.98, 5.7, 46.25], [3.98, 2.87, 46.25], [5.31, 1.93, 43.94], [2.64, 6.64, 43.94], [3.98, 5.7, 41.63], [3.98, 2.87, 41.63], [7.98, 5.7, 39.32], [2.64, 6.64, 39.32], [3.98, 5.7, 37.01], [3.98, 2.87, 37.01], [7.98, 5.7, 34.7], [2.64, 6.64, 34.7], [3.9, 5.74, 32.3], [3.91, 2.91, 32.48], [7.19, 6.13, 29.58], [2.81, 6.36, 29.52], [7.04, 9.2, 50.25], [6.77, 6.56, 51.06], [2.59, 9.51, 48.64], [5.27, 10.45, 48.51], [6.64, 9.47, 46.25], [6.64, 6.64, 46.25], [7.98, 5.7, 43.94], [5.31, 10.42, 43.94], [6.64, 9.47, 41.63], [6.64, 6.64, 41.63], [2.64, 9.47, 39.32], [5.31, 10.42, 39.32], [6.64, 9.47, 37.01], [6.64, 6.64, 37.01], [2.64, 9.47, 34.7], [5.31, 10.42, 34.7], [6.63, 9.34, 32.5], [6.61, 6.58, 32.3], [2.61, 10.46, 30.09], [5.44, 10.57, 30.21], [1.7, 1.66, 50.25], [1.44, 10.33, 51.06], [5.26, 1.97, 48.64], [7.94, 2.9, 48.51], [1.31, 1.93, 46.25], [1.31, 10.42, 46.25], [2.64, 9.47, 43.94], [7.98, 2.87, 43.94], [1.31, 1.93, 41.63], [1.31, 10.42, 41.63], [5.31, 1.93, 39.32], [7.98, 2.87, 39.32], [1.31, 1.93, 37.01], [1.31, 10.42, 37.01], [5.31, 1.93, 34.7], [7.98, 2.87, 34.7], [1.32, 1.86, 32.48], [1.26, 10.37, 32.47], [5.17, 2.08, 30.13], [7.85, 2.96, 30.36]], "relaxed_positions_A": [[2.0, 4.23, 7.79], [0.0, 2.85, 7.79], [0.0, 1.42, 9.76], [2.0, 0.0, 9.76], [2.0, 4.25, 11.76], [0.0, 2.83, 11.76], [0.0, 1.41, 13.76], [2.0, 5.66, 13.76], [2.0, 4.24, 15.76], [0.0, 2.83, 15.76], [0.0, 1.41, 17.76], [2.0, 0.0, 17.76], [2.0, 4.24, 19.76], [0.0, 2.83, 19.76], [0.0, 1.41, 21.76], [2.0, 5.66, 21.76], [1.97, 4.17, 23.73], [7.97, 2.75, 23.83], [0.02, 1.41, 25.95], [2.01, 11.3, 25.85], [2.31, 4.38, 27.69], [0.12, 3.19, 27.74], [2.0, 5.14, 6.54], [0.01, 1.94, 6.55], [2.0, 9.89, 7.79], [0.0, 8.51, 7.79], [0.0, 7.08, 9.76], [2.0, 5.66, 9.76], [2.0, 9.9, 11.76], [0.0, 8.49, 11.76], [0.0, 7.07, 13.76], [2.0, 11.32, 13.76], [2.0, 9.9, 15.76], [0.0, 8.49, 15.76], [0.0, 7.07, 17.76], [2.0, 5.66, 17.76], [2.0, 9.9, 19.76], [0.0, 8.49, 19.76], [0.0, 7.07, 21.76], [2.0, 11.32, 21.76], [2.0, 9.96, 23.78], [0.03, 8.53, 23.75], [7.99, 7.12, 25.72], [1.99, 5.67, 25.64], [1.78, 9.79, 27.79], [7.88, 8.22, 27.92], [2.0, 10.79, 6.54], [0.01, 7.6, 6.55], [6.0, 4.23, 7.79], [4.0, 2.85, 7.79], [4.0, 1.42, 9.76], [6.0, 0.0, 9.76], [6.0, 4.25, 11.76], [4.0, 2.83, 11.76], [4.0, 1.41, 13.76], [6.0, 5.66, 13.76], [6.0, 4.24, 15.76], [4.0, 2.83, 15.76], [4.0, 1.41, 17.76], [6.0, 0.0, 17.76], [6.0, 4.24, 19.76], [4.0, 2.83, 19.76], [4.0, 1.41, 21.76], [6.0, 5.66, 21.76], [5.99, 4.19, 23.72], [3.99, 2.78, 23.79], [4.0, 1.46, 25.88], [5.95, 11.3, 25.92], [6.06, 4.55, 27.73], [4.23, 2.9, 27.89], [6.0, 5.14, 6.54], [4.01, 1.94, 6.55], [6.0, 9.89, 7.79], [4.0, 8.51, 7.79], [4.0, 7.08, 9.76], [6.0, 5.66, 9.76], [6.0, 9.9, 11.76], [4.0, 8.49, 11.76], [4.0, 7.07, 13.76], [6.0, 11.32, 13.76], [6.0, 9.9, 15.76], [4.0, 8.49, 15.76], [4.0, 7.07, 17.76], [6.0, 5.66, 17.76], [6.0, 9.9, 19.76], [4.0, 8.49, 19.76], [4.0, 7.07, 21.76], [6.0, 11.32, 21.76], [6.03, 9.95, 23.81], [4.01, 8.57, 23.72], [4.0, 7.0, 25.56], [6.04, 5.68, 25.61], [5.84, 9.55, 27.74], [3.7, 8.27, 27.6], [6.0, 10.79, 6.54], [4.01, 7.6, 6.55], [4.4, 5.38, 50.2], [4.14, 2.74, 51.01], [7.96, 5.69, 48.59], [2.63, 6.63, 48.47], [4.01, 5.66, 46.2], [4.01, 2.83, 46.2], [5.34, 1.88, 43.9], [2.68, 6.6, 43.9], [4.01, 5.66, 41.59], [4.01, 2.83, 41.59], [8.01, 5.66, 39.28], [2.68, 6.6, 39.28], [4.01, 5.66, 36.97], [4.01, 2.83, 36.97], [8.01, 5.66, 34.66], [2.68, 6.6, 34.66], [3.92, 5.72, 32.18], [3.88, 2.9, 32.5], [7.12, 6.21, 29.49], [2.79, 6.39, 29.5], [7.07, 9.16, 50.2], [6.8, 6.51, 51.01], [2.62, 9.47, 48.59], [5.3, 10.4, 48.47], [6.68, 9.43, 46.2], [6.68, 6.6, 46.2], [8.01, 5.66, 43.9], [5.34, 10.37, 43.9], [6.68, 9.43, 41.59], [6.68, 6.6, 41.59], [2.68, 9.43, 39.28], [5.34, 10.37, 39.28], [6.68, 9.43, 36.97], [6.68, 6.6, 36.97], [2.68, 9.43, 34.66], [5.34, 10.37, 34.66], [6.62, 9.28, 32.42], [6.64, 6.52, 32.28], [2.64, 10.49, 30.07], [5.47, 10.58, 30.19], [1.73, 1.61, 50.2], [1.47, 10.29, 51.01], [5.29, 1.92, 48.59], [7.97, 2.86, 48.47], [1.34, 1.88, 46.2], [1.34, 10.37, 46.2], [2.68, 9.43, 43.9], [8.01, 2.83, 43.9], [1.34, 1.88, 41.59], [1.34, 10.37, 41.59], [5.34, 1.88, 39.28], [8.01, 2.83, 39.28], [1.34, 1.88, 36.97], [1.34, 10.37, 36.97], [5.34, 1.88, 34.66], [8.01, 2.83, 34.66], [1.32, 1.76, 32.41], [1.27, 10.29, 32.45], [5.16, 2.09, 30.16], [7.86, 2.96, 30.36]], "largest_force_eV_per_A": 0.014}, "notes_on_the_results": {"warnings": ["Alone, the slab of Ge has states deep in its gap, as a face that isn't fully reconstructed does. Its bare levels, the dipole and the work may therefore be far from a real surface's, and so may the line-up where the crystals hardly bond.", "In r²SCAN's narrower gaps the two crystals' bands overlap, so charge that passes between them may make the offsets too small."]}, "run_times": ["structure search with the learned potential PET-MAD and D3 (156 atoms): 157 s on 16 vCPUs (Intel Xeon).", "r²SCAN+rVV10 potentials and edges of a bulk crystal in our DFT code, 2 runs (2 atoms): 3 to 4 s each on 16 vCPUs (AMD EPYC).", "HSE06 band edges of a bulk crystal in our DFT code, 2 runs (2 atoms): 4 to 9 s each on 16 vCPUs (AMD EPYC).", "r²SCAN+rVV10 relaxation of a slab in our DFT code, 3 runs (60 to 156 atoms): 45 to 693 s each on 16 vCPUs (AMD EPYC).", "r²SCAN+rVV10 single point of a slab in our DFT code, 3 runs (60 to 156 atoms): 53 to 401 s each on 16 vCPUs (AMD EPYC)."]}